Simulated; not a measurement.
{"property": "local vibrational modes of a defect", "host": "silicon", "formula": "Si", "defect": "B on a site of Si paired with an interstitial Cu", "symbol": "B_Si–Cu_i", "charge": "0", "space_group_of_the_host": "Fd-3m", "series": ["Local modes of B on a site of Si paired with another defect, in silicon", "Local modes of B_Si–Cu_i in silicon, by charge", "Local modes of B_Si–Cu_i(0) across hosts"], "method": "Every value is calculated by DFT, and not measured, in the plane-wave PAW program VASP 6.6.1, and is in the meta-GGA r²SCAN unless it's under another method's name. The cell has 216 sites, on the lattice of r²SCAN in our DFT code, with one mean-value k-point, a cutoff of 500 eV and the PAW files B_GW, Cu_GW and Si. Each run began with a rough one in PBEsol. The form and spin that it starts from were the lowest at this charge in HSE06, in a search of many sites, shapes and spins in our DFT code, on an earlier build, in which this charge is stable for some Fermi levels. That leaves out states whose carrier spreads into the host's bands. Such a search misses a lower form in about 4% of cases. r²SCAN relaxed that start, and moved the light atom (B#1) by ±0.02 Å along three axes. The other force constants began as the perfect supercell's in r²SCAN, with guessed springs for new bonds. Those that a local mode needs were then calculated, by further moves along it, until at least 95% of it lay along calculated moves. That analysis is by our own code. To compare methods, r²SCAN, the screened hybrid HSE06 and the GGAs PBEsol and RPBE were each set to relax the defect in a cell of 64 sites with one k-point, and to move it there along the highest of those modes, up to three (only the highest of a degenerate set), allowing for a small change in their shape. All keep that one lattice. Each method's own would change its values. There is no dispersion term, spin–orbit coupling, temperature or zero-point expansion of the lattice.", "lab_check": "For modes of heavier atoms, r²SCAN passed a check against 45 measured lines in semiconductors, with none in an oxide. It found no mode for one. Its harmonic values of the rest were 2.0% off on average and 9% at worst, and its changes between defects in one host were 8% off, with the right sign in 269 of the 270 that were over 3%. HSE06 was about 2% off, and PBEsol and RPBE 3 to 4% too low. Over both H and heavier atoms, 45 isotope shifts were 4.6% off. Most of the measured lines were read in abstracts, reviews and tables, and no mode in a gap of the host's bands was among them.", "known_error": "In four defects in silicon, a 2×2×2 k-mesh changed the local modes in this cell by at most 1.3%. But it changed the two of H beside Pt by 6% and 25%, and H beside Ag didn't converge on it, so a defect with a deep level and a soft bond can be much further off. Harder PAW files at 950 eV changed 115 defects' modes by 0.5% on average and 7% at most. Moving every atom changed three defects' by at most 0.2%. A mode near a band's edge can count as local in one cell and not in another, and one can be missed if it's weakly localised, above all in a gap, or if it lies mostly on a displaced neighbour. Under 1,000 cm⁻¹ HSE06's values, which come from its forces, are now and then rough. ", "definitions": "A local mode here lies outside the perfect crystal's phonon bands (over 1% above their top, or in a gap and 2.5% clear of them), and has at least 30% of its kinetic energy on the light atoms and their neighbours. The defect's other atoms may have modes of their own, which are given apart, and only where they were calculated and lie over 2% above the bands. The point group is that of the atoms within about 3 Å of the defect, to 0.05 Å. Modes that it makes degenerate are given as one, at their mean, since the cell's shape and its k-points can split them, and can lower the point group too. Wavenumbers are harmonic unless they're called anharmonic, and are for each element's commonest isotope. Whether a mode shows in infrared absorption or Raman scattering isn't calculated. A light atom's force constants and own wavenumbers are with every other atom held, along its three principal axes, and aren't lines of a spectrum. Its quartiles are those of the wavenumbers among which its kinetic energy along that axis is shared once all atoms move. Inside the host's bands these are rough, since they rest mostly on the perfect crystal's force constants, and are no sharp lines. A small v is a vacancy.", "notes": ["The partly guessed force constants suggest a further mode above the host's bands, on the defect's other atoms. It wasn't calculated, and may be false."], "structure_in_r²SCAN": {"shape": "One Cu lies between the sites, with 1 B at 2.09 Å and 9 Si at 2.47 to 2.91 Å. One B lies on a 4-fold site of Si, with 4 Si at 2.06 to 2.17 Å and 1 Cu at 2.09 Å. Those two atoms are 2.09 Å apart.", "point_group": "C3v", "atoms_Å": {"B#1": "0.000 0.000 0.000", "Si#2": "-1.191 -1.191 1.190", "Cu#3": "1.210 1.210 -1.202", "Si#4": "-1.267 1.239 -1.240", "Si#5": "1.239 -1.267 -1.240", "Si#6": "1.240 1.240 1.270"}, "largest_force_left_eV/Å": 0.004}, "electrons_in_r²SCAN": {"net_spin_μB": 0, "least_gap_within_one_spin_at_the_k_point_eV": 1.0, "energies_of_other_net_spins_above_it_unrelaxed_with_64_sites_and_one_k_point_eV": {"2 μB": 1.1}}, "top_of_the_host's_phonon_bands_in_r²SCAN": "519 cm⁻¹, from the force constants of a perfect cell of 216 sites.", "local_modes": [{"r²SCAN_wavenumber_cm⁻¹": 701, "degeneracy": 1, "lies": "35% above the host's phonon bands", "shares_of_its_kinetic_energy": {"B#1": 0.88, "Si#2": 0.09}, "moves_for_a_longest_of_1": {"B#1": "0.58 0.58 -0.58", "Si#2": "-0.12 -0.12 0.11"}, "changes_of_bonds_with_those_moves": {"B#1–Si#2": 1.2, "B#1–Cu#3": -1.04, "B#1–Si#5": -0.36, "B#1–Si#4": -0.36, "B#1–Si#6": -0.35}, "direction_of_B#1's_move": "0° from a ⟨111⟩ direction", "isotopes_in_r²SCAN": [{"change": "¹⁰B in place of ¹¹B at B#1", "wavenumber_cm⁻¹": 732, "shift_cm⁻¹": 30.1}, {"change": "³⁰Si in place of ²⁸Si at Si#2", "wavenumber_cm⁻¹": 699, "shift_cm⁻¹": -2.1}], "by_method_with_64_sites_and_one_k_point_cm⁻¹": {"r²SCAN": 683, "HSE06": 682, "PBEsol": 673, "RPBE": 671}, "methods'_range_as_%_of_their_mean": 1.7}], "light_atoms_in_r²SCAN": [{"atom": "B#1", "neighbours_Å": {"Si#2": 2.062, "Cu#3": 2.091, "Si#5": 2.163, "Si#4": 2.163, "Si#6": 2.165}, "principal_axes": [{"axis": "-0.58 -0.58 0.58", "force_constant_eV/Å²": 17.9, "own_wavenumber_cm⁻¹": 665, "quartiles_cm⁻¹": [700, 700, 700]}, {"axis": "-0.71 0.70 -0.01", "force_constant_eV/Å²": 8.3, "own_wavenumber_cm⁻¹": 453, "quartiles_cm⁻¹": [380, 500, 520]}, {"axis": "0.40 0.41 0.82", "force_constant_eV/Å²": 8.23, "own_wavenumber_cm⁻¹": 451, "quartiles_cm⁻¹": [380, 490, 520]}]}], "bonds_by_method_with_64_sites_and_one_k_point_Å": {"B#1–Si#2": {"r²SCAN": 2.071, "HSE06": 2.073, "PBEsol": 2.069, "RPBE": 2.071}}, "host_crystal": {"primitive_cell_Å": ["0.0000 2.7221 -2.7221", "-2.7221 -2.7221 0.0000", "0.0000 2.7221 2.7221"], "supercell_matrices": {"216 sites": [[-3, -6, -3], [-3, 0, 3], [-3, 0, -3]], "64 sites": [[-2, -4, -2], [-2, 0, 2], [-2, 0, -2]]}}, "run_times": ["r²SCAN relaxation, force constants and local modes, in VASP, in the main cell (217 atoms): 11,181 s on 32 vCPUs (AMD EPYC).", "r²SCAN relaxation and displacements, in VASP, in the small cell (65 atoms): 255 s on 16 vCPUs (AMD EPYC).", "HSE06 relaxation and displacements, in VASP, in the small cell (65 atoms): 512 s on 16 vCPUs (AMD EPYC).", "PBEsol relaxation and displacements, in VASP, in the small cell (65 atoms): 200 s on 16 vCPUs (Intel Xeon).", "RPBE relaxation and displacements, in VASP, in the small cell (65 atoms): 161 s on 16 vCPUs (AMD EPYC).", "r²SCAN single point at another spin, in VASP, in the small cell (65 atoms): 67 s on 16 vCPUs (AMD EPYC)."]}